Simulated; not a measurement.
{"formula": "Zr6PdIn2", "space_group": "P-62m", "property": "orbital make-up of the electronic states", "method": {"name": "r²SCAN, with Löwdin's projections of the states", "program": "our DFT code", "known_error": "In our tests on 61 crystals, our DFT code and VASP agreed within 0.05 eV on a centre and 1 point on a share nine times in ten, but another choice of orbitals often changes a share by 10 to 60% of itself, and typically moves a centre by 0.1 eV, or by 0.3 for an early metal's d and 0.7 for a metal's p."}, "notes": ["Our DFT code projects the states on free atoms' orbitals, made orthogonal by Löwdin's method, and our own script averages over energy, so counts and shares are approximate.", "A shell's centre is the mean energy of the middle 80% of its filled states, over all its element's atoms, and its marks are the means around their 10% and 90% points. Its count includes its share of the bonds, so a formally empty shell has one too.", "Energies are from the Fermi level, and states are counted down to −12 eV, or −17 for Zr 4d, In 5s and In 5p. A shell may have gaps between its marks, so its centre is a mean and needn't be a level. Weight in a distant band can pull a mark far out, and the centre too.", "Densities of states are of both spins, and are converged to about 5%, except beside narrow peaks and in dips. Those at the Fermi level are averaged over about 0.1 eV, so beside a steep edge they take in its tail.", "The rest of the states lies in shells that aren't named, such as most elements' outer s, or in no orbital, as between the atoms. Most metals' empty p shells aren't projected on, so their neighbours' counts and shares take in part of that weight.", "These states are calculated without spin–orbit coupling, which would split In 5p."], "caution": "The crystal's structure or ground state is in some doubt; see the notes after the results.", "values": {"filled_shells": {"Zr 4d": {"electrons_per_atom": 3.0, "centre_eV": -1.36, "lower_mark_eV": -4.1, "upper_mark_eV": -0.2}, "Pd 4d": {"electrons_per_atom": 9.1, "centre_eV": -4.23, "lower_mark_eV": -4.6, "upper_mark_eV": -3.4}, "In 5s": {"electrons_per_atom": 1.2, "centre_eV": -5.82, "lower_mark_eV": -7.2, "upper_mark_eV": -2.8}, "In 5p": {"electrons_per_atom": 2.5, "centre_eV": -2.03, "lower_mark_eV": -4.4, "upper_mark_eV": -0.5}}, "states_at_the_fermi_level_per_eV_per_atom": 0.9, "mean_states_per_eV_per_atom_in_ranges_from_the_fermi_level": {"−1.5 to 0 eV": 1.14, "−0.3 to 0 eV": 1.21, "0 to 0.3 eV": 0.75, "0 to 1.5 eV": 0.88}, "shares_at_the_fermi_level_percent": {"Zr 4d": 75, "In 5p": 8, "Pd 4d": 2, "the rest": 15}, "states_at_the_fermi_level_per_eV_per_atom_of_its_element": {"Zr 4d": 1.02, "Pd 4d": 0.14, "In 5s": 0.02, "In 5p": 0.3}}, "structure": {"cell": {"a": 8.184, "c": 3.45}, "sites": [["Zr", "3f", 0.3965, 0, 0], ["Zr", "3g", 0.7422, 0, 0.5], ["Pd", "1a", 0, 0, 0], ["In", "2d", "1/3", "2/3", 0.5]], "relaxed_in": "r²SCAN", "starting_structure": "a guess, made by putting other elements into a known structure and scaling its cell"}, "ground_state": {"method": "r²SCAN", "program": "our DFT code", "energy_above_hull_meV_per_atom": 37, "magnetic_order": "antiferromagnetic"}, "notes_on_the_results": {"notes": ["Within 1.5 eV of the Fermi level the density of states, per eV and atom and averaged over about 0.1 eV, is highest (1.64) at −0.55 eV. It stays above half of that from −1.53 to +0.03 eV, which reaches beyond those 1.5 eV. Within 1.5 eV of the Fermi level it is lowest (0.72) at +0.35 eV.", "The remaining notes are on the crystal's structure and ground state.", "DFT often gives a metal weak moments that the real one lacks, so this one's may not be real."]}, "run_times": {"this_property": ["Our DFT code, r²SCAN single point with density of states, 2 runs (18 atoms, 5×5×5 k-mesh, 10×10×10 k-mesh for the density of states, spin-polarised): 4.0 to 4.5 min each on 16 vCPUs (AMD EPYC)."]}}